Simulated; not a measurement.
{"property": "how strain changes a point defect's energies", "host": "zircon-type HfSiO4", "formula": "HfSiO4", "defect": "vanadium on a site of Hf", "symbol": "V_Hf", "method": "Plane-wave PAW DFT, in a supercell of 180 sites with one k-point away from Γ, Gaussian smearing of 0.01 eV and no symmetry, at 0 K and without vibrations, dispersion or spin–orbit coupling. Each charge starts from its own lowest site, structure and spin, which a search of many sites, rebonded shapes and random moves had found in r²SCAN and HSE06, without strain. HSE06 relaxed the atoms to 0.005 eV/Å without strain, and to 0.01 at each strain of the series. DD-r²SCAN and r²SCAN each moved the atoms again, without strain. Each method has its own lattice and elastic constants, and its cutoff's middle is 510 eV in HSE06, 570 eV in DD-r²SCAN and 570 eV in r²SCAN. DD-r²SCAN is a dielectric-dependent global hybrid on r²SCAN, whose 26.9% of exact exchange is the inverse of r²SCAN's optical permittivity. Each relaxed cell was searched for lower electronic states, with an open shell's net spin held. A strained one starts from the unstrained structure and magnetic order, so another form may come lower under strain. Dipoles come from the stress less the perfect supercell's, averaged over the defect's own symmetry. Charged formation energies have Kumagai and Oba's correction, with r²SCAN's static permittivity and its slope in the strain. Their dipoles take the band edge's own slope, in place of the program's estimated offset.", "known_error": "Against measurements, and as a share of their mean size, HSE06 missed the volumes of 12 dopants in Si, Ge, GaAs and diamond by 20% on average, the pressure shifts of 16 levels in Si, Ge, GaAs and InP by 19%, and the traceless dipoles of 6 defects in Si and diamond by 26%, with every clear sign right. Most of those levels' shifts are largely the band's own. No other host was checked, and so no oxide or nitride.", "definitions": "Strain and stress are positive in tension. The conventional cell's a lies along x and its b in the plane of x and y, and tensors are listed as xx, yy, zz, yz, xz and xy. The elastic dipole is minus the formation energy's slope in the strain, with the atoms' chemical potentials fixed. The relaxation volume is that energy's slope in the pressure, where 1 Å³ is 6.24 meV/GPa. It's the crystal's change of volume at a fixed number of sites. An atom's listed neighbours are only its nearest, and may leave out bonds that are over about a tenth longer. A charged defect's values depend on where its electrons go, and have the Fermi level tied to the valence band's top unless they name the conduction band. Where a strain splits either edge, dipoles and slopes take its mean, while the series takes the highest valence state and the lowest conduction one. Under biaxial strain the crystal is a film on the named plane with a free face, and under uniaxial stress a bar along the named direction with free sides, both by linear elasticity. Slopes are for the printed orientation under each equivalent plane or direction. The series takes at each sign the one that lowers the energy most, as if the defect could turn. Each charge is oriented and turned by itself, so the difference of two charges' printed slopes needn't be a level's. The values hold only for the printed form and its copies under the host's symmetry. Any form on an unlike site or along an unlike bond wasn't strained, though it can lie close in energy and have slopes of the other sign.", "notes": ["By the search it can also take the charge +1, at which it wasn't strained.", "All the methods share a supercell and k-point that needn't have the host's symmetry. Where an unpaired electron has nearly equal orbitals to choose from, that can pick one or turn the dipole."], "host_crystal": {"space_group": "I4_1/amd", "a_b_c_Å": {"HSE06": [6.591, 6.591, 5.958], "DD-r²SCAN": [6.552, 6.552, 5.937], "r²SCAN": [6.581, 6.581, 5.971]}, "volume_per_atom_Å3": {"HSE06": 10.78, "DD-r²SCAN": 10.62, "r²SCAN": 10.78}, "bulk_modulus_GPa": {"HSE06": 231, "DD-r²SCAN": 248, "r²SCAN": 235}, "elastic_constants_in_HSE06_GPa": {"C11": 438, "C12": 66, "C13": 155, "C33": 507, "C44": 116, "C66": 53}, "band_gap_eV": {"HSE06": 7.24, "DD-r²SCAN": 8.67, "r²SCAN": 5.99}, "gap_under_pressure_meV_per_GPa": {"HSE06": 24.6, "DD-r²SCAN": 24.3, "r²SCAN": 24.8}, "dipole_to_add_per_unit_charge_for_the_conduction_band_in_HSE06_eV": [5.8, 5.8, 5.3, 0.0, 0.0, 0.0]}, "states": [{"charge": 0, "net_spin_μB": 1, "structure_in_HSE06": {"point_group_within_0.04_Å": "-42m", "in_words": "One V has 8 O at 2.05 to 2.17 Å, and lies on a site of Hf, which in the perfect crystal has 8 neighbours at a mean 2.19 Å. The largest moments, in μB, are 1.01 on V.", "nearest_atoms_Å": ["V 0.00 0.00 0.00", "O -2.01 0.00 -0.41", "O 0.00 2.01 0.41", "O 2.01 0.00 -0.41", "O 0.00 -2.01 0.41", "O 0.00 1.18 -1.82", "O 0.00 -1.18 -1.82", "O 1.18 0.00 1.82", "O -1.18 0.00 1.82"]}, "Bader_charges_and_volumes_in_HSE06": "V +2.35 e and 7.1 Å³; the perfect host's Hf +2.85 e and 9.4 Å³; the perfect host's O -1.54 e and 13.1 Å³; the perfect host's Si +3.30 e and 2.8 Å³", "elastic_dipole_eV": {"HSE06": [-10.5, -10.5, -13.1, 0.0, 0.0, 0.0], "DD-r²SCAN": [-11.6, -11.6, -13.7, 0.0, 0.0, 0.0], "r²SCAN": [-9.8, -9.8, -11.8, 0.0, 0.0, 0.0]}, "relaxation_volume_Å3": {"HSE06": -7.7, "DD-r²SCAN": -7.8, "r²SCAN": -7.0}, "slopes_of_the_formation_energy": {"meV_per_%_of_biaxial_strain": {"(0 0 1)": {"HSE06": 131, "DD-r²SCAN": 147, "r²SCAN": 122}}, "meV_per_%_of_strain_under_uniaxial_stress": {"[1 0 0], [0 1 0]": {"HSE06": 62, "DD-r²SCAN": 70, "r²SCAN": 58}}}}, {"charge": -1, "net_spin_μB": 2, "structure_in_HSE06": {"point_group_within_0.04_Å": "m", "in_words": "One V has 7 O at 2.01 to 2.27 Å and 1 Si at 2.84 Å, and lies 0.19 Å from a site of Hf, which in the perfect crystal has 8 neighbours at a mean 2.19 Å. The largest moments, in μB, are 1.84 on V.", "nearest_atoms_Å": ["V 0.00 0.00 0.00", "O 0.00 1.99 -0.26", "O 2.03 -0.12 0.54", "O -2.03 -0.12 0.54", "O 1.21 -0.08 -1.77", "O -1.21 -0.08 -1.77", "O 0.00 -2.15 -0.22", "O 0.00 1.05 2.01", "Si 0.00 -0.09 -2.84"]}, "Bader_charges_and_volumes_in_HSE06": "V +2.09 e and 8.1 Å³", "elastic_dipole_eV": {"HSE06": [-5.6, -1.6, -0.5, -2.4, 0.0, 0.0], "DD-r²SCAN": [-6.2, -2.0, -0.6, -2.4, 0.0, 0.0], "r²SCAN": [-5.8, -1.3, -0.4, -2.4, 0.0, 0.0]}, "relaxation_volume_Å3": {"HSE06": -2.0, "DD-r²SCAN": -2.1, "r²SCAN": -1.9}, "relaxation_volume_with_the_Fermi_level_at_the_conduction_band_Å3": {"HSE06": -6.0, "DD-r²SCAN": -6.0, "r²SCAN": -5.9}, "slopes_of_the_formation_energy": {"meV_per_%_of_biaxial_strain": {"(0 0 1)": {"HSE06": 69, "DD-r²SCAN": 78, "r²SCAN": 68}}, "meV_per_%_of_strain_under_uniaxial_stress": {"[1 0 0]": {"HSE06": 54, "DD-r²SCAN": 59, "r²SCAN": 56}, "[0 1 0]": {"HSE06": 12, "DD-r²SCAN": 15, "r²SCAN": 9}}}}, {"charge": -2, "net_spin_μB": 3, "structure_in_HSE06": {"point_group_within_0.04_Å": "mm2", "in_words": "One V has 6 O at 2.12 to 2.23 Å and 1 Si at 2.72 Å, and lies 0.31 Å from a site of Hf, which in the perfect crystal has 8 neighbours at a mean 2.19 Å. The largest moments, in μB, are 2.67 on V.", "nearest_atoms_Å": ["V 0.00 0.00 0.00", "O 0.00 2.12 -0.08", "O 0.00 -2.12 -0.08", "O -1.27 0.00 -1.74", "O 1.27 0.00 -1.74", "O 2.12 0.00 0.69", "O -2.11 0.00 0.69", "Si 0.00 0.00 -2.72"]}, "Bader_charges_and_volumes_in_HSE06": "V +1.60 e and 9.7 Å³", "elastic_dipole_eV": {"HSE06": [5.9, 7.0, 13.9, 0.0, 0.0, 0.0], "DD-r²SCAN": [6.0, 7.5, 14.1, 0.0, 0.0, 0.0], "r²SCAN": [5.2, 6.8, 13.3, 0.0, 0.0, 0.0]}, "relaxation_volume_Å3": {"HSE06": 5.6, "DD-r²SCAN": 5.4, "r²SCAN": 5.2}, "relaxation_volume_with_the_Fermi_level_at_the_conduction_band_Å3": {"HSE06": -2.3, "DD-r²SCAN": -2.4, "r²SCAN": -2.7}, "slopes_of_the_formation_energy": {"meV_per_%_of_biaxial_strain": {"(0 0 1)": {"HSE06": -44, "DD-r²SCAN": -48, "r²SCAN": -37}}, "meV_per_%_of_strain_under_uniaxial_stress": {"[1 0 0]": {"HSE06": -16, "DD-r²SCAN": -15, "r²SCAN": -10}, "[0 1 0]": {"HSE06": -27, "DD-r²SCAN": -31, "r²SCAN": -26}}}}], "levels": [{"transition": "(0/-1)", "above_the_valence_band_eV": {"HSE06": 2.53, "DD-r²SCAN": 2.93, "r²SCAN": 2.16}, "growth_of_its_distance_from_the_valence_band_meV_per_GPa": {"HSE06": 35, "DD-r²SCAN": 35, "r²SCAN": 32}, "growth_of_its_distance_from_the_conduction_band_meV_per_GPa": {"HSE06": -11, "DD-r²SCAN": -11, "r²SCAN": -7}}, {"transition": "(-1/-2)", "above_the_valence_band_eV": {"HSE06": 5.16, "DD-r²SCAN": 5.84, "r²SCAN": 4.44}, "growth_of_its_distance_from_the_valence_band_meV_per_GPa": {"HSE06": 48, "DD-r²SCAN": 47, "r²SCAN": 45}, "growth_of_its_distance_from_the_conduction_band_meV_per_GPa": {"HSE06": -23, "DD-r²SCAN": -23, "r²SCAN": -20}}], "agreement_of_the_methods": "Each of the defect's volumes and slopes has 3 methods. Of the 17 that aren't close to zero, they agree on every sign, and their range is a median 14% of the largest size. They agree on the order of the charges' volumes.", "series_in_HSE06": {"hydrostatic_pressure": {"volume_change_%": [-1.5, 0.0, 1.5], "pressure_GPa": [3.61, 0.0, -3.33], "band_gap_eV": [7.323, 7.238, 7.152], "charge_0": {"change_in_formation_energy_meV": [-173, 0, 160], "mean_distance_from_V_to_its_8_nearest_O_Å": [2.094, 2.107, 2.119]}, "charge_-1": {"change_in_formation_energy_meV": [-52, 0, 37], "mean_distance_from_V_to_its_6_nearest_O_Å": [2.097, 2.113, 2.129]}, "charge_-2": {"change_in_formation_energy_meV": [114, 0, -131], "mean_distance_from_V_to_its_6_nearest_O_Å": [2.151, 2.169, 2.187]}, "(0/-1)_above_the_valence_band_eV": [2.653, 2.531, 2.408], "(-1/-2)_above_the_valence_band_eV": [5.323, 5.157, 4.99]}, "biaxial_strain_on_(0 0 1)": {"strain_%": [-2.0, -1.0, 0.0, 1.0, 2.0], "stress_GPa": [-9.11, -4.33, 0.0, 3.88, 7.31], "volume_change_per_unit_strain": 1.39, "band_gap_eV": [7.374, 7.32, 7.238, 7.15, 7.062], "rise_of_the_valence_top_beyond_its_mean_slope_meV": [-2, 1, 0, 5, 11], "charge_0": {"change_in_formation_energy_meV": [-330, -148, 0, 115, 198], "mean_distance_from_V_to_its_8_nearest_O_Å": [2.092, 2.099, 2.107, 2.115, 2.125]}, "charge_-1": {"change_in_formation_energy_meV": [-194, -85, 0, 51, 72], "mean_distance_from_V_to_its_6_nearest_O_Å": [2.073, 2.093, 2.113, 2.135, 2.158]}, "charge_-2": {"change_in_formation_energy_meV": [39, 29, 0, -66, -156], "mean_distance_from_V_to_its_6_nearest_O_Å": [2.126, 2.147, 2.169, 2.191, 2.213]}, "(0/-1)_above_the_valence_band_eV": [2.667, 2.593, 2.531, 2.467, 2.404], "(-1/-2)_above_the_valence_band_eV": [5.39, 5.272, 5.157, 5.04, 4.929]}, "uniaxial_stress_along_[1 0 0]_unless_another_is_named": {"strain_%": [-1.0, 0.0, 1.0], "stress_GPa": [-4.05, 0.0, 3.74], "volume_change_per_unit_strain": 0.66, "band_gap_eV": [7.277, 7.238, 7.197], "charge_0": {"change_in_formation_energy_meV": [-69, 0, 56], "mean_distance_from_V_to_its_8_nearest_O_Å": [2.103, 2.107, 2.11]}, "charge_-1": {"direction": ["[1 0 0]", null, "[0 1 0]"], "change_in_formation_energy_meV": [-62, 0, 5], "mean_distance_from_V_to_its_6_nearest_O_Å": [2.102, 2.113, 2.123]}, "charge_-2": {"direction": ["[1 0 0]", null, "[0 1 0]"], "change_in_formation_energy_meV": [6, 0, -34], "mean_distance_from_V_to_its_6_nearest_O_Å": [2.156, 2.169, 2.177]}, "(0/-1)_above_the_valence_band_eV": [2.538, 2.531, 2.48], "(-1/-2)_above_the_valence_band_eV": [5.226, 5.157, 5.119]}}, "run_times": ["HSE06 relaxation and search for lower states of the perfect supercell, in the DFT code (180 atoms): 38 s on one H200.", "HSE06 relaxation and search for lower states, in the DFT code, 3 runs (180 atoms): 51 to 62 s each on one H100.", "HSE06 relaxations and searches for lower states under strain of the perfect supercell, in the DFT code, 4 runs (180 atoms): 69 to 143 s each on one H200.", "HSE06 relaxations and searches for lower states under strain, in the DFT code, 3 runs (180 atoms): 245 to 331 s each on one H100.", "DD-r²SCAN relaxation and search for lower states of the perfect supercell, in the DFT code (180 atoms): 55 s on one H200.", "DD-r²SCAN relaxation and search for lower states, in the DFT code, 3 runs (180 atoms): 62 to 75 s each on one H100.", "r²SCAN relaxation and search for lower states of the perfect supercell, in the DFT code (180 atoms): 201 s on 16 vCPUs (AMD EPYC).", "r²SCAN relaxation and search for lower states, in the DFT code, 3 runs (180 atoms): 228 to 488 s each on 16 vCPUs (AMD EPYC, AMD EPYC 9755)."]}